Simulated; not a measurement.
{"series": "Wet etching by H₃PO₄ with H₃O⁺, with 3 further water molecules: Si(NH₂)₃ bound to N", "what_changes": "the group that leaves", "about": "These values are gathered from the members' own records, and the series may have further members that aren't given here. A pair of members is compared in the methods that have both. The methods disagree on it if two put it in opposite orders, each by more than any stated margin, and it's otherwise too close to tell if one is within that margin. Signs are counted likewise. A percentage is null where the mean size is within the margin. Agreement between methods doesn't show that they're right.", "quantities": [{"quantity": "the free-energy barrier at 25 °C, in kJ/mol, as the largest rise from the separate reactants, their complex or an intermediate", "methods_and_checks": ["Each cluster is a free molecule, whose name gives the bond that breaks after a dash, or as atoms 1 and 2 of its SMILES, and one step's rate isn't a film's etch rate. The functionals' values are def2-TZVPD single points by PySCF 2.15.1, in SMD water unless another continuum is named, on B3LYP-D4's structures, which a learned potential proposed, and with B3LYP-D4's vibrations. Any CCSD(T) is Psi4 1.11's DLPNO, with MP2's correction to the basis limit and ωB97M-V's solvation. The separate reactants are the cluster alone, and the etchant with its waters, each at 1 mol/L but for water, which is pure. Every method's barrier is along the path whose top is the lowest found by ωB97M-V, though it may start from a minimum beside that path, and every method's highest free energy is on that same path, which needn't be the lowest by the other methods. These calculations missed their check against measurements. ωB97M-V's barriers are 13 kJ/mol (17%) off on average for molecules in water, and order 49 of 53 clearly different pairs rightly, but its differences are about as far off as the measured ones are large. Against films' etch rates it's 27 kJ/mol (30%) off for Si, Ge and their compounds, and 44 (54%) too low for metals' oxides. It orders only 24 of 35 clear pairs of films rightly, and wrongly makes nitride faster than silica in dilute HF, and Ge slower than Si in H₂O₂.", "The etchant's parts start together, and the cost of bringing them together from a dilute bath is left out."]}, {"quantity": "the path's highest free energy above the separate reactants at 25 °C, in kJ/mol", "methods_and_checks": ["Each cluster is a free molecule, whose name gives the bond that breaks after a dash, or as atoms 1 and 2 of its SMILES, and one step's rate isn't a film's etch rate. The functionals' values are def2-TZVPD single points by PySCF 2.15.1, in SMD water unless another continuum is named, on B3LYP-D4's structures, which a learned potential proposed, and with B3LYP-D4's vibrations. Any CCSD(T) is Psi4 1.11's DLPNO, with MP2's correction to the basis limit and ωB97M-V's solvation. The separate reactants are the cluster alone, and the etchant with its waters, each at 1 mol/L but for water, which is pure. Every method's barrier is along the path whose top is the lowest found by ωB97M-V, though it may start from a minimum beside that path, and every method's highest free energy is on that same path, which needn't be the lowest by the other methods. These calculations missed their check against measurements. ωB97M-V's barriers are 13 kJ/mol (17%) off on average for molecules in water, and order 49 of 53 clearly different pairs rightly, but its differences are about as far off as the measured ones are large. Against films' etch rates it's 27 kJ/mol (30%) off for Si, Ge and their compounds, and 44 (54%) too low for metals' oxides. It orders only 24 of 35 clear pairs of films rightly, and wrongly makes nitride faster than silica in dilute HF, and Ge slower than Si in H₂O₂.", "The etchant's parts start together, and the cost of bringing them together from a dilute bath is left out."], "members": [{"member": "Si(NH₂)₃–NH₂", "ωB97M-V": -31.5, "PBE0-D3(BJ)": -37.2, "r²SCAN-D4": -34.3, "LC-ωPBE-D3(BJ)": -33.9, "ωB97M-V in C-PCM": -12.1}, {"member": "Si(NH₂)₃–NHSiH₃", "ωB97M-V": -17.9, "PBE0-D3(BJ)": -22.7, "r²SCAN-D4": -18.6, "LC-ωPBE-D3(BJ)": -21.6, "ωB97M-V in C-PCM": -12.3}, {"member": "Si(NH₂)₃–N(SiH₃)₂", "ωB97M-V": -4.3, "PBE0-D3(BJ)": -8.6, "r²SCAN-D4": -7.4, "LC-ωPBE-D3(BJ)": -8.9, "ωB97M-V in C-PCM": 7.9}], "agreement": {"margin": 4.0, "all methods": {"on_each_member's_sign": {"agree": 2, "disagree": 1}, "on_each_pair's_order": {"agree": 2, "disagree": 0, "too_close_to_tell": 1}}, "PBE0-D3(BJ) against ωB97M-V": {"on_each_member's_sign": {"agree": 3, "disagree": 0}, "on_each_pair's_order": {"agree": 3, "disagree": 0}, "mean_difference": -4.93, "mean_absolute_difference_as_percent_of_the_mean_size": 27.6, "mean_absolute_difference_in_changes_between_members_as_percent_of_their_mean_size": 5.1}, "r²SCAN-D4 against ωB97M-V": {"on_each_member's_sign": {"agree": 3, "disagree": 0}, "on_each_pair's_order": {"agree": 3, "disagree": 0}, "mean_difference": -2.2, "mean_absolute_difference_as_percent_of_the_mean_size": 12.3, "mean_absolute_difference_in_changes_between_members_as_percent_of_their_mean_size": 8.8}, "LC-ωPBE-D3(BJ) against ωB97M-V": {"on_each_member's_sign": {"agree": 3, "disagree": 0}, "on_each_pair's_order": {"agree": 3, "disagree": 0}, "mean_difference": -3.57, "mean_absolute_difference_as_percent_of_the_mean_size": 19.9, "mean_absolute_difference_in_changes_between_members_as_percent_of_their_mean_size": 8.1}, "ωB97M-V in C-PCM against ωB97M-V": {"on_each_member's_sign": {"agree": 2, "disagree": 1}, "on_each_pair's_order": {"agree": 2, "disagree": 0, "too_close_to_tell": 1}, "mean_difference": 12.4, "mean_absolute_difference_as_percent_of_the_mean_size": 69.3, "mean_absolute_difference_in_changes_between_members_as_percent_of_their_mean_size": 50.7}}}]}